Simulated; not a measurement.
{"subject": "Diffusion of N along the coincidence interface of Ru(0001) with TiN(001)", "series": ["Solutes and the host's own atoms diffusing along the coincidence interface of Ru(0001) with TiN(001), in which the moving element changes", "Diffusion of N along interfaces of Ru (hcp), in which the liner or cap changes"], "method": "Plane-wave PAW r²SCAN, at a cutoff of 510 eV, with no spin–orbit coupling, zero-point energy, tunnelling or entropy. The periodic cell has 184 sites and one defect, 9.8 Å from its images. Its size is fixed, as are the atoms at its second interface, 12.9 Å away through the Ru and 8.6 Å on the other side. The perfect crystal's cell has 96 sites, and meshes that are about as dense. A learned potential proposed the defect's forms and the hops between them, some of several atoms at once, from 4.5 Å into the Ru, where heights are negative, to 1.0 Å beyond the interface. The guest wasn't tried on the sites of the TiN or inside that, where it may lie lower. An optimiser of ours then relaxed on r²SCAN's forces the forms that might be lowest, and the forms and saddles of the lowest routes, aiming at 0.03 eV/Å, on 4 k-points and with a Gaussian smearing of 0.25 eV. Those runs had no spin. Hops in which atoms pass from site to site in a ring round the cell were left out. Each relaxed hop was traced from end to end, in steps that move no atom by more than about 1 Å, so a short one may have no points but its ends and its top. No frequencies were calculated. Each energy is a single point on 26 k-points, with a search for lower electronic states, extrapolated from a smearing of 0.15 eV. There the program solves a few k-points and interpolates to the rest, and the search's trials take a coarser mesh. The other methods are such single points on r²SCAN's deciding structures, on 26 k-points, scaled to their own volume of Ru: PBEsol (480 eV, lengths × 0.9954) and RPBE (480 eV, lengths × 1.0116). Lengths, charges and moments are r²SCAN's. A route is a chain of hops that carries N on without end, at least partly along the named direction, and its migration barrier is its highest point over that defect's lowest form. Each activation energy counts from the lowest state in its own cell, so where the interface binds the mover it can have a higher one than the crystal and still carry more. An activation energy adds the cost of forming that defect from the lowest state of N in the same cell, with the host's atoms taken from or given to the perfect crystal. N was made to travel only as an interstitial.", "known_errors": "In random cases without a gap, a second search, twice as hard and on another potential, changed the easiest direction's value by 0.03 eV on average (2% of the mean value), and by over 0.1 eV in 4 of 32, and the other direction's by 0.02 eV on average (1% of the mean value), and by over 0.1 eV in 3 of 32. In tests, mostly of metals' grain boundaries, a new search in a cell of about twice the area changed the easiest direction's value by 0.15 eV on average (8% of the mean value), and by over 0.1 eV in 7 of 12, and the other direction's by 0.13 eV on average (6% of the mean value), and by over 0.1 eV in 3 of 11. One ordered boundary or interface at 0 K isn't a real one, which is more disordered and has many routes.", "lab_check": "This sort missed its lab check, of activation energies along wires' interfaces. Differences between liners or caps were off by 0.39 eV, or 128% of their measured size. Real liners and caps are often amorphous, and ours are crystals.", "clean_interface": {"method": "r²SCAN", "surface_cells_of_wire_and_partner": [16, 11], "angle_between_their_shortest_lattice_vectors_deg": 4.3, "wire_strain_percent": 0, "partner_principal_strains_percent": [3.1, -0.2], "wire_thickness_A": 12.9, "partner_thickness_A": 8.6, "wire_atoms_in_a_full_layer": 16, "wire_atoms_added_at_the_interface": 0, "wires_outer_layers": [{"atoms": 16, "spacing_from_the_partners_first_layer_A": 2.24}], "pairs_across_the_interface": {"Ru-N": {"shortest_A": 2.16, "within_2.6_A": {"pairs_per_nm2": 9.9, "mean_A": 2.26}}, "Ru-Ti": {"shortest_A": 2.44, "within_3.67_A": {"pairs_per_nm2": 48.4, "mean_A": 3.01}}}, "work_of_separation_J_m2": 2.11, "work_of_parting_one_layer_within_the_wire_J_m2": 4.99, "found_by": "learned potentials' searches over translations and the number of the wire's atoms, with the lowest forms relaxed in r²SCAN. The orientation and termination were chosen, and the interface was kept sharp."}, "in_the_perfect_crystal": [{"defect": "N on a site", "searched": {"PET-MAD": {"starts": 7, "forms": 3}, "r²SCAN": {"forms": 1}}, "forms": [{"form": "A", "N": {"neighbours_A": {"Ru": [1.98, 1.98, 1.98, 1.98, 2.05]}, "next_atom_beyond_those_A": 3.24, "Voronoi_volume_A3": 11.2, "from_the_nearest_Ru_site_A": 1.76, "Bader_charge_e": -1.04}, "over_the_lowest_form_eV": {"r²SCAN": 0.0}}], "lowest_form_over_the_lowest_state_of_N_here_eV": {"r²SCAN": 1.59, "PBEsol": 1.79, "RPBE": 1.47}}, {"defect": "N as an interstitial", "searched": {"PET-MAD": {"starts": 23, "forms": 2, "paths": 15}, "r²SCAN": {"forms": 2, "paths": 2, "further_tops_looked_at": 1}}, "forms": [{"form": "A", "N": {"neighbours_A": {"Ru": [2.01, 2.01, 2.01, 2.01, 2.01, 2.01]}, "next_atom_beyond_those_A": 3.35, "Voronoi_volume_A3": 8.1, "Bader_charge_e": -1.13}, "over_the_lowest_form_eV": {"r²SCAN": 0.0}}], "lowest_form_over_the_lowest_state_of_N_here_eV": {"r²SCAN": 0.0, "PBEsol": 0.0, "RPBE": 0.0}, "main_hops": [{"hop": 1, "between_forms": ["A", "A"], "atoms_that_move_A": [["N", 2.13]], "N_at_the_top": {"neighbours_A": {"Ru": [1.81, 1.82, 1.82]}, "next_atom_beyond_those_A": 2.66, "Voronoi_volume_A3": 9.3, "Bader_charge_e": -0.94}, "top_over_its_two_ends_eV": {"r²SCAN": [1.01, 1.01]}, "top_over_the_lowest_form_eV": {"r²SCAN": 1.01}}], "lowest_route_in_any_direction": {"hops_in_a_repeat": 2, "repeat_A": 4.26, "highest_hop": 1, "migration_barrier_eV": {"r²SCAN": 1.01, "PBEsol": 1.06, "RPBE": 0.88}}}], "at_the_interface": [{"defect": "N on a site", "searched": {"PET-MAD": {"starts": 48, "forms": 35}, "r²SCAN": {"forms": 3}}, "forms": [{"form": "A", "N": {"height_A": -1.48, "neighbours_A": {"Ti": [1.98], "Ru": [2.05, 2.06, 2.13, 2.28]}, "next_atom_beyond_those_A": 2.82, "Voronoi_volume_A3": 10.7, "from_the_nearest_Ru_site_A": 0.89, "Bader_charge_e": -1.16}, "over_the_lowest_form_eV": {"r²SCAN": 0.0}}, {"form": "B", "N": {"height_A": -1.49, "neighbours_A": {"Ti": [1.98], "Ru": [2.05, 2.06, 2.14, 2.23]}, "next_atom_beyond_those_A": 2.84, "Voronoi_volume_A3": 10.7, "from_the_nearest_Ru_site_A": 0.82, "Bader_charge_e": -1.16}, "over_the_lowest_form_eV": {"r²SCAN": 0.04}}], "lowest_form_over_the_lowest_state_of_N_here_eV": {"r²SCAN": 0.14, "PBEsol": 0.05, "RPBE": 0.17}}, {"defect": "N as an interstitial", "searched": {"PET-MAD": {"starts": 224, "forms": 120, "paths": 951}, "r²SCAN": {"forms": 25, "paths": 12, "further_tops_looked_at": 27}}, "forms": [{"form": "A", "N": {"height_A": -1.14, "neighbours_A": {"Ru": [1.89, 1.92, 1.94, 2.12], "Ti": [2.22]}, "next_atom_beyond_those_A": 2.95, "Voronoi_volume_A3": 9.8, "Bader_charge_e": -1.13}, "over_the_lowest_form_eV": {"r²SCAN": 0.0}}, {"form": "B", "N": {"height_A": -0.39, "neighbours_A": {"Ru": [1.89, 1.91, 1.96], "Ti": [1.96]}, "next_atom_beyond_those_A": 2.24, "Voronoi_volume_A3": 8.5, "Bader_charge_e": -1.15}, "over_the_lowest_form_eV": {"r²SCAN": 0.04}}, {"form": "C", "N": {"height_A": -1.14, "neighbours_A": {"Ru": [1.89, 1.92, 1.94, 2.12], "Ti": [2.21]}, "next_atom_beyond_those_A": 2.99, "Voronoi_volume_A3": 9.8, "Bader_charge_e": -1.14}, "over_the_lowest_form_eV": {"r²SCAN": 0.1}}, {"form": "D", "N": {"height_A": -1.17, "neighbours_A": {"Ru": [1.9, 1.92, 1.94, 2.08], "Ti": [2.28]}, "next_atom_beyond_those_A": 2.9, "Voronoi_volume_A3": 9.8, "Bader_charge_e": -1.12}, "over_the_lowest_form_eV": {"r²SCAN": 0.31}}, {"form": "E", "N": {"height_A": -1.83, "neighbours_A": {"Ru": [1.94, 1.99, 2.0, 2.01, 2.11, 2.27]}, "next_atom_beyond_those_A": 3.16, "Voronoi_volume_A3": 8.7, "Bader_charge_e": -1.11}, "over_the_lowest_form_eV": {"r²SCAN": 0.45}}, {"form": "F", "N": {"height_A": -1.84, "neighbours_A": {"Ru": [1.96, 1.98, 1.98, 2.02, 2.14, 2.22]}, "next_atom_beyond_those_A": 3.18, "Voronoi_volume_A3": 8.6, "Bader_charge_e": -1.11}, "over_the_lowest_form_eV": {"r²SCAN": 0.47}}, {"form": "G", "N": {"height_A": -1.53, "neighbours_A": {"Ru": [1.91, 1.91, 1.91, 1.92]}, "next_atom_beyond_those_A": 2.75, "Voronoi_volume_A3": 10.0, "Bader_charge_e": -1.01}, "over_the_lowest_form_eV": {"r²SCAN": 0.54}}, {"form": "H", "N": {"height_A": -1.92, "neighbours_A": {"Ru": [1.96, 1.96, 1.97, 2.05, 2.06, 2.19]}, "next_atom_beyond_those_A": 3.26, "Voronoi_volume_A3": 8.4, "Bader_charge_e": -1.11}, "over_the_lowest_form_eV": {"r²SCAN": 0.58}}, {"form": "I", "N": {"height_A": -0.44, "neighbours_A": {"Ru": [1.88, 1.93, 1.93], "Ti": [1.99]}, "next_atom_beyond_those_A": 2.29, "Voronoi_volume_A3": 8.9, "Bader_charge_e": -1.12}, "over_the_lowest_form_eV": {"r²SCAN": 0.63}}], "lowest_form_over_the_lowest_state_of_N_here_eV": {"r²SCAN": 0.0, "PBEsol": 0.0, "RPBE": 0.0}, "main_hops": [{"hop": 1, "between_forms": ["C", "H"], "atoms_that_move_A": [["N", 1.7]], "N_at_the_top": {"height_A": -1.32, "neighbours_A": {"Ru": [1.85, 1.85, 2.04, 2.17]}, "next_atom_beyond_those_A": 2.57, "Voronoi_volume_A3": 9.6, "Bader_charge_e": -1.07}, "top_over_its_two_ends_eV": {"r²SCAN": [1.04, 0.56]}, "top_over_the_lowest_form_eV": {"r²SCAN": 1.14}}, {"hop": 2, "between_forms": ["D", "E"], "atoms_that_move_A": [["N", 1.89]], "N_at_the_top": {"height_A": -1.74, "neighbours_A": {"Ru": [1.83, 1.86, 1.92]}, "next_atom_beyond_those_A": 2.31, "Voronoi_volume_A3": 9.9, "Bader_charge_e": -0.99}, "top_over_its_two_ends_eV": {"r²SCAN": [1.01, 0.87]}, "top_over_the_lowest_form_eV": {"r²SCAN": 1.32}}, {"hop": 3, "between_forms": ["D", "I"], "atoms_that_move_A": [["N", 1.83]], "N_at_the_top": {"height_A": -0.36, "neighbours_A": {"Ru": [1.84, 1.88], "Ti": [2.0]}, "next_atom_beyond_those_A": 2.21, "Voronoi_volume_A3": 8.9, "Bader_charge_e": -1.13}, "top_over_its_two_ends_eV": {"r²SCAN": [1.04, 0.72]}, "top_over_the_lowest_form_eV": {"r²SCAN": 1.35}}, {"hop": 4, "between_forms": ["F", "G"], "atoms_that_move_A": [["N", 1.89]], "N_at_the_top": {"height_A": -1.58, "neighbours_A": {"Ru": [1.83, 1.85, 1.92]}, "next_atom_beyond_those_A": 2.43, "Voronoi_volume_A3": 9.8, "Bader_charge_e": -1.02}, "top_over_its_two_ends_eV": {"r²SCAN": [0.99, 0.93]}, "top_over_the_lowest_form_eV": {"r²SCAN": 1.47}}], "lowest_route_along_[2-1-10]": {"hops_in_a_repeat": 8, "repeat_A": {"[2-1-10]": 2.71, "[01-10]": 9.37}, "highest_hop": 4, "migration_barrier_eV": {"r²SCAN": 1.47, "PBEsol": 1.37, "RPBE": 1.29}}, "lowest_route_along_[01-10]": {"hops_in_a_repeat": 8, "repeat_A": {"[2-1-10]": 2.71, "[01-10]": 9.37}, "highest_hop": 4, "migration_barrier_eV": {"r²SCAN": 1.47, "PBEsol": 1.37, "RPBE": 1.29}}}], "result": {"in the perfect crystal": {"carried_in_r²SCAN_by": "N as an interstitial", "activation_energy_eV": {"r²SCAN": 1.01, "PBEsol": 1.06, "RPBE": 0.88}}, "along [2-1-10]": {"carried_in_r²SCAN_by": "N as an interstitial", "activation_energy_eV": {"r²SCAN": 1.47, "PBEsol": 1.37, "RPBE": 1.29}}, "along [01-10]": {"carried_in_r²SCAN_by": "N as an interstitial", "activation_energy_eV": {"r²SCAN": 1.47, "PBEsol": 1.37, "RPBE": 1.29}}, "segregation_energy_eV_negative_if_bound": {"r²SCAN": -1.31, "PBEsol": -1.11, "RPBE": -1.22}, "easiest_top_over_the_lowest_state_in_the_perfect_crystal_eV": {"r²SCAN": 0.16, "PBEsol": 0.25, "RPBE": 0.07}, "easiest_direction_less_the_perfect_crystal_eV": {"r²SCAN": 0.46, "PBEsol": 0.3, "RPBE": 0.42}, "agreement": "The methods agree on the sign. In r²SCAN, PBEsol and RPBE the activation energy is higher along the interface. They span 0.16 eV, or 35% of the largest.", "with_the_segregation_energy_counted": {"about": "That difference plus the segregation energy is the change in the activation energy of the flux of N, while it's dilute and in equilibrium with the perfect crystal. A strongly bound one soon fills its sites, and then gains less.", "easiest_direction_less_the_perfect_crystal_eV": {"r²SCAN": -0.85, "PBEsol": -0.81, "RPBE": -0.81}, "agreement": "The methods agree on the sign. In r²SCAN, PBEsol and RPBE that flux has a lower activation energy along the interface. They span 0.04 eV, or 5% of the largest."}, "log10_rates": {"about": "The common logarithm of (kT/h) exp(−E/kT), per second, with that activation energy as E. The prefactor is assumed, and entropies and correlation are left out, so it may be off by a few powers of ten.", "at_100_C": {"easiest direction": {"r²SCAN": -7.0, "PBEsol": -5.6, "RPBE": -4.5, "spread": 2.5}, "perfect crystal": {"r²SCAN": -0.8, "PBEsol": -1.4, "RPBE": 1.0, "spread": 2.4}}, "at_400_C": {"easiest direction": {"r²SCAN": 2.1, "PBEsol": 2.9, "RPBE": 3.5, "spread": 1.4}, "perfect crystal": {"r²SCAN": 5.6, "PBEsol": 5.2, "RPBE": 6.6, "spread": 1.4}}}}, "structures": {"of": "N as an interstitial, at the interface, relaxed in r²SCAN", "cell_A": [[-2.7043, 9.368, 0.0], [-10.8172, 0.0, 0.0], [-0.429, -0.5017, 21.4518]], "interface_at_z_A": 10.73, "symbols": "Ru Ru Ru Ru Ru Ru Ru Ru Ru Ru Ru Ru Ru Ru Ru Ru Ti N Ti N Ti N Ti N Ti N Ti N Ti N Ti N Ti N Ti N Ti N Ru Ru Ru Ru Ru Ru Ru Ru Ru Ru Ru Ru Ru Ru Ru Ru Ru Ru Ru Ru Ru Ru Ru Ru Ru Ru Ru Ru Ru Ru Ru Ru Ru Ru Ru Ru Ru Ru Ru Ru Ru Ru Ru Ru Ru Ru Ru Ru Ru Ru Ru Ru Ru Ru Ru Ru Ru Ru Ru Ru Ru Ru Ru Ru Ru Ru Ru Ru Ru Ru Ru Ru Ru Ru Ru Ru Ru Ru Ru Ru Ti N Ti N Ti N Ti N Ti N Ti N Ti N Ti N Ti N Ti N Ti N Ti N Ti N Ti N Ti N Ti N Ti N Ti N Ti N Ti N Ti N Ti N Ti N Ti N Ti N Ti N Ti N Ti N Ti N Ti N Ti N Ti N Ti N N", "lowest_form_A": [[4.21, -9.48, 20.6], [2.86, -7.13, 20.67], [1.54, -4.8, 20.66], [0.24, -2.45, 20.57], [6.92, -9.58, 20.25], [5.55, -7.2, 20.24], [4.14, -4.85, 20.28], [2.8, -2.48, 20.44], [9.62, -9.33, 20.28], [8.22, -7.12, 20.42], [6.9, -4.86, 20.42], [5.57, -2.59, 20.28], [12.5, -9.46, 20.39], [11.12, -7.08, 20.3], [9.69, -4.71, 20.25], [8.29, -2.31, 20.24], [7.96, -3.87, 18.14], [10.02, -4.31, 18.15], [10.36, -2.06, 18.19], [1.72, -2.54, 18.2], [9.64, -6.42, 18.14], [11.72, -6.84, 18.18], [1.25, -4.62, 18.24], [3.47, -5.07, 18.18], [3.83, -2.99, 18.15], [5.86, -3.33, 18.13], [11.35, -8.9, 18.15], [2.63, -9.38, 18.21], [3.11, -7.28, 18.24], [5.17, -7.6, 18.15], [5.55, -5.48, 18.12], [7.59, -5.95, 18.1], [2.13, -0.48, 18.2], [4.16, -0.77, 18.13], [7.23, -8.03, 18.11], [9.32, -8.57, 18.14], [6.25, -1.27, 18.12], [8.32, -1.77, 18.13], [3.31, -8.19, 1.19], [1.93, -5.86, 1.19], [11.4, -3.51, 1.14], [10.06, -1.16, 1.05], [6.06, -8.2, 1.05], [4.7, -5.84, 1.11], [3.35, -3.49, 1.14], [1.97, -1.15, 1.18], [8.73, -8.2, 0.98], [7.37, -5.87, 1.03], [6.03, -3.53, 1.01], [4.69, -1.2, 0.99], [11.44, -8.19, 1.02], [10.08, -5.84, 1.03], [8.73, -3.48, 1.01], [7.37, -1.14, 0.95], [4.68, -8.96, 3.24], [3.33, -6.62, 3.25], [1.97, -4.28, 3.24], [0.6, -1.94, 3.24], [7.4, -8.98, 3.15], [6.04, -6.64, 3.17], [4.69, -4.28, 3.18], [3.34, -1.94, 3.2], [10.09, -8.98, 3.17], [8.75, -6.64, 3.17], [7.4, -4.28, 3.17], [6.05, -1.94, 3.15], [12.76, -8.98, 3.22], [11.41, -6.65, 3.2], [10.06, -4.3, 3.18], [8.72, -1.94, 3.17], [3.32, -8.21, 5.35], [1.97, -5.85, 5.34], [11.42, -3.49, 5.33], [10.08, -1.16, 5.37], [6.03, -8.19, 5.3], [4.69, -5.84, 5.32], [3.33, -3.49, 5.33], [1.96, -1.16, 5.36], [8.75, -8.2, 5.28], [7.39, -5.86, 5.28], [6.03, -3.52, 5.28], [4.68, -1.17, 5.28], [11.45, -8.19, 5.39], [10.1, -5.83, 5.35], [8.76, -3.48, 5.33], [7.4, -1.15, 5.32], [4.66, -8.95, 7.53], [3.4, -6.64, 7.42], [2.0, -4.22, 7.42], [0.62, -1.95, 7.54], [7.38, -8.98, 7.35], [6.02, -6.65, 7.37], [4.64, -4.3, 7.39], [3.3, -1.94, 7.46], [10.11, -8.99, 7.5], [8.76, -6.64, 7.38], [7.42, -4.29, 7.34], [6.04, -1.95, 7.34], [12.79, -9.01, 7.57], [11.45, -6.63, 7.48], [10.08, -4.29, 7.48], [8.72, -1.94, 7.54], [3.38, -8.07, 9.68], [2.33, -5.66, 9.43], [11.52, -3.54, 9.54], [10.16, -1.35, 9.71], [6.1, -8.15, 9.53], [4.85, -5.83, 9.87], [3.37, -3.38, 9.87], [1.98, -1.09, 9.73], [8.67, -8.21, 9.44], [7.37, -5.83, 9.32], [6.04, -3.52, 9.32], [4.68, -1.14, 9.37], [11.44, -8.6, 9.96], [9.88, -5.83, 9.86], [8.61, -3.56, 9.68], [7.15, -1.23, 9.63], [1.66, -2.6, 11.9], [3.75, -3.01, 11.89], [4.08, -0.78, 11.81], [6.27, -1.26, 11.82], [3.34, -5.14, 11.9], [5.45, -5.56, 11.86], [5.82, -3.32, 11.76], [8.0, -3.78, 11.84], [8.38, -1.74, 11.87], [10.41, -2.06, 11.89], [5.08, -7.66, 11.87], [7.19, -8.09, 11.82], [7.65, -5.99, 11.79], [9.69, -6.34, 11.9], [10.09, -4.19, 11.88], [1.3, -4.68, 12.0], [9.33, -8.58, 11.86], [11.41, -8.9, 11.96], [11.76, -6.75, 11.8], [3.03, -7.29, 11.88], [2.69, -9.36, 11.89], [2.04, -0.49, 11.88], [3.78, -2.98, 13.95], [5.87, -3.4, 13.91], [6.23, -1.28, 13.94], [8.33, -1.7, 13.96], [5.5, -5.5, 13.9], [7.58, -5.95, 13.91], [7.95, -3.85, 13.94], [10.04, -4.24, 13.98], [10.41, -2.08, 14.0], [1.68, -2.55, 13.98], [7.21, -8.06, 13.94], [9.3, -8.51, 13.94], [9.69, -6.38, 13.95], [11.77, -6.8, 13.97], [1.32, -4.66, 14.02], [3.4, -5.11, 13.99], [11.4, -8.9, 13.97], [2.68, -9.36, 13.98], [3.03, -7.26, 13.98], [5.12, -7.66, 13.95], [2.06, -0.46, 13.99], [4.15, -0.85, 13.93], [5.88, -3.36, 16.03], [7.95, -3.83, 16.04], [8.33, -1.73, 16.05], [10.42, -2.12, 16.1], [7.59, -5.96, 16.02], [9.68, -6.39, 16.05], [10.04, -4.25, 16.08], [1.33, -4.68, 16.13], [1.69, -2.56, 16.09], [3.78, -2.97, 16.06], [9.31, -8.54, 16.03], [11.4, -8.94, 16.07], [11.78, -6.78, 16.11], [3.04, -7.23, 16.11], [3.4, -5.13, 16.1], [5.5, -5.52, 16.03], [2.68, -9.35, 16.09], [2.06, -0.41, 16.09], [5.13, -7.65, 16.06], [7.22, -8.08, 16.04], [4.15, -0.8, 16.04], [6.24, -1.27, 16.04], [0.76, -6.71, 9.59]], "top_of_the_easiest_route_A": [[4.21, -9.48, 20.6], [2.86, -7.13, 20.67], [1.54, -4.8, 20.66], [0.24, -2.45, 20.57], [6.92, -9.58, 20.25], [5.55, -7.2, 20.24], [4.14, -4.85, 20.28], [2.8, -2.48, 20.44], [9.62, -9.33, 20.28], [8.22, -7.12, 20.42], [6.9, -4.86, 20.42], [5.57, -2.59, 20.28], [12.5, -9.46, 20.39], [11.12, -7.08, 20.3], [9.69, -4.71, 20.25], [8.29, -2.31, 20.24], [7.96, -3.87, 18.14], [10.02, -4.31, 18.15], [10.36, -2.06, 18.19], [1.72, -2.54, 18.2], [9.64, -6.42, 18.14], [11.72, -6.84, 18.18], [1.25, -4.62, 18.24], [3.47, -5.07, 18.18], [3.83, -2.99, 18.15], [5.86, -3.33, 18.13], [11.35, -8.9, 18.15], [2.63, -9.38, 18.21], [3.11, -7.28, 18.24], [5.17, -7.6, 18.15], [5.55, -5.48, 18.12], [7.59, -5.95, 18.1], [2.13, -0.48, 18.2], [4.16, -0.77, 18.13], [7.23, -8.03, 18.11], [9.32, -8.57, 18.14], [6.25, -1.27, 18.12], [8.32, -1.77, 18.13], [3.29, -8.18, 1.19], [1.92, -5.85, 1.19], [11.38, -3.5, 1.13], [10.05, -1.15, 1.04], [6.04, -8.19, 1.06], [4.68, -5.83, 1.11], [3.33, -3.48, 1.14], [1.95, -1.14, 1.18], [8.71, -8.18, 0.98], [7.35, -5.86, 1.03], [6.01, -3.53, 1.0], [4.67, -1.18, 0.99], [11.43, -8.18, 1.01], [10.06, -5.83, 1.03], [8.71, -3.47, 1.0], [7.36, -1.13, 0.94], [4.65, -8.94, 3.23], [3.29, -6.6, 3.24], [1.93, -4.26, 3.24], [0.57, -1.92, 3.24], [7.37, -8.96, 3.15], [6.0, -6.62, 3.18], [4.65, -4.27, 3.18], [3.3, -1.92, 3.2], [10.06, -8.95, 3.14], [8.71, -6.61, 3.17], [7.36, -4.27, 3.16], [6.01, -1.93, 3.14], [12.73, -8.95, 3.22], [11.38, -6.63, 3.2], [10.03, -4.28, 3.17], [8.69, -1.92, 3.15], [3.27, -8.15, 5.37], [1.91, -5.82, 5.35], [11.38, -3.48, 5.34], [10.05, -1.11, 5.33], [5.98, -8.17, 5.31], [4.62, -5.82, 5.32], [3.27, -3.47, 5.34], [1.92, -1.12, 5.36], [8.71, -8.16, 5.28], [7.34, -5.83, 5.28], [5.98, -3.48, 5.27], [4.64, -1.15, 5.28], [11.4, -8.15, 5.36], [10.06, -5.81, 5.35], [8.7, -3.47, 5.31], [7.34, -1.11, 5.24], [4.62, -8.91, 7.51], [3.27, -6.55, 7.54], [1.92, -4.21, 7.5], [0.6, -1.88, 7.47], [7.34, -8.95, 7.34], [5.94, -6.61, 7.36], [4.58, -4.27, 7.39], [3.25, -1.91, 7.45], [10.05, -8.95, 7.47], [8.73, -6.62, 7.4], [7.35, -4.26, 7.37], [6.01, -1.92, 7.33], [12.76, -8.88, 7.54], [11.38, -6.61, 7.54], [10.0, -4.28, 7.46], [8.69, -1.92, 7.37], [3.31, -7.91, 9.79], [1.91, -5.7, 9.59], [11.41, -3.42, 9.54], [10.24, -0.96, 9.62], [6.05, -8.12, 9.48], [4.74, -5.73, 9.69], [3.26, -3.39, 9.74], [1.98, -1.02, 9.77], [8.63, -8.19, 9.43], [7.32, -5.92, 9.33], [5.9, -3.46, 9.32], [4.66, -1.12, 9.36], [11.4, -8.25, 9.75], [10.0, -5.92, 9.78], [8.33, -3.77, 10.03], [7.18, -1.18, 9.71], [1.7, -2.64, 11.9], [3.79, -3.04, 11.85], [4.12, -0.8, 11.79], [6.35, -1.27, 11.81], [3.39, -5.14, 11.88], [5.48, -5.57, 11.82], [5.89, -3.4, 11.8], [8.01, -3.84, 11.97], [8.46, -1.7, 11.92], [10.46, -2.14, 11.95], [5.12, -7.64, 11.84], [7.25, -8.1, 11.84], [7.7, -6.06, 11.84], [9.74, -6.35, 11.88], [10.15, -4.24, 11.94], [1.36, -4.73, 11.95], [9.41, -8.59, 11.82], [11.46, -8.89, 11.88], [11.8, -6.79, 11.88], [3.09, -7.32, 11.89], [2.75, -9.4, 11.91], [2.08, -0.51, 11.88], [3.81, -2.99, 13.95], [5.88, -3.41, 13.92], [6.26, -1.29, 13.93], [8.36, -1.7, 13.97], [5.52, -5.52, 13.93], [7.61, -5.98, 13.93], [7.97, -3.86, 13.94], [10.08, -4.27, 14.0], [10.46, -2.11, 14.02], [1.72, -2.57, 13.98], [7.24, -8.1, 13.94], [9.34, -8.53, 13.92], [9.72, -6.4, 13.97], [11.8, -6.82, 13.98], [1.37, -4.71, 14.02], [3.44, -5.13, 13.97], [11.43, -8.92, 13.97], [2.71, -9.38, 14.0], [3.07, -7.28, 13.99], [5.16, -7.68, 13.95], [2.1, -0.47, 13.98], [4.18, -0.87, 13.92], [5.88, -3.38, 16.03], [7.97, -3.84, 16.05], [8.34, -1.72, 16.05], [10.44, -2.13, 16.11], [7.6, -5.97, 16.02], [9.69, -6.4, 16.06], [10.06, -4.26, 16.08], [1.34, -4.69, 16.13], [1.71, -2.58, 16.09], [3.8, -2.98, 16.06], [9.33, -8.55, 16.03], [11.42, -8.94, 16.07], [11.79, -6.79, 16.1], [3.06, -7.24, 16.11], [3.42, -5.13, 16.1], [5.51, -5.52, 16.04], [2.7, -9.36, 16.09], [2.07, -0.42, 16.09], [5.14, -7.65, 16.06], [7.24, -8.09, 16.04], [4.16, -0.81, 16.04], [6.25, -1.28, 16.04], [9.2, -2.42, 9.15]]}, "run_times": ["search for forms and paths on the learned potential PET-MAD, 20 runs (96 to 185 atoms): 2 to 3,029 s each on 8 vCPUs (AMD EPYC, Intel Xeon).", "search for forms and paths on the learned potential PET-MAD (185 atoms): 7,304 s on 16 vCPUs (Intel Xeon).", "force constants on the learned potential PET-MAD, from which DFT's optimiser starts, 13 runs (184 to 185 atoms): 60 to 516 s each on 8 vCPUs (AMD EPYC, Intel Xeon).", "r²SCAN relaxations of forms, paths and saddles in the DFT code, 17 runs (184 to 185 atoms): 15 to 254 s each on one H100.", "r²SCAN single point, with a search for lower electronic states, in the DFT code, 15 runs (184 to 185 atoms): 48 to 68 s each on one H100.", "PBEsol stresses of the perfect crystal, for its lattice, in the DFT code (2 atoms): 13 s on 16 vCPUs (AMD EPYC).", "PBEsol single point, with a search for lower electronic states, in the DFT code, 5 runs (184 to 185 atoms): 30 to 33 s each on one H100.", "RPBE stresses of the perfect crystal, for its lattice, in the DFT code (2 atoms): 13 s on 16 vCPUs (AMD EPYC).", "RPBE single point, with a search for lower electronic states, in the DFT code, 5 runs (184 to 185 atoms): 31 to 41 s each on one H100.", "r²SCAN single point, with a search for lower electronic states, in the DFT code (184 atoms): 46 s on one H200.", "PBEsol single point, with a search for lower electronic states, in the DFT code (184 atoms): 31 s on one H200.", "RPBE single point, with a search for lower electronic states, in the DFT code (184 atoms): 31 s on one H200.", "r²SCAN relaxations of forms, paths and saddles in the DFT code, 5 runs (96 to 97 atoms): 153 to 1,008 s each on 8 vCPUs (AMD EPYC).", "r²SCAN single point, with a search for lower electronic states, in the DFT code, 4 runs (96 to 97 atoms): 584 to 807 s each on 8 vCPUs (AMD EPYC).", "PBEsol single point, with a search for lower electronic states, in the DFT code, 4 runs (96 to 97 atoms): 351 to 420 s each on 8 vCPUs (AMD EPYC).", "RPBE single point, with a search for lower electronic states, in the DFT code, 4 runs (96 to 97 atoms): 338 to 365 s each on 8 vCPUs (AMD EPYC)."]}